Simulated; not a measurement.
{"reaction": "SiBr4 + TiCl4 → SiBr3Cl + TiBrCl3", "what": "Exchange of ligands in the gas: Br on Si changes places with Cl on the Ti of TiCl4.", "about": "One reaction of two uncharged molecules in the gas. The first is a precursor for atomic layer or chemical vapour deposition, a fragment of one or the product of its earlier exchanges, and the other a co-reactant, etchant, by-product or radical that it may meet. Such reactions run where doses overlap, and are only analogues of those on a surface. The reaction was listed by rule, so the same pair may react faster in another way, and its molecules may never have been made. Each is taken as a monomer, though some, such as BH3 and many of Al's, dimerise. Formulas show which atoms are joined, and no multiple bonds.", "method": {"program": "PySCF 2.15.1, in Gaussian basis sets with density fitting. Elements beyond Kr have scalar-relativistic core potentials, and lighter ones no relativity.", "search": "The learned potential OrbMol-v2 searched each molecule's shapes, conformers and spins. It sought the path from random guesses with the bonds half made, and by drawing the free molecules together, and followed each saddle down on both sides. Isomers of one complex are taken to interconvert freely.", "structures": "The lowest few forms of each molecule and the lowest path's saddles were relaxed in ωB97X-D3(BJ), in def2-TZVP with def2-SVP on C and H. So were that path's intermediates, and the reactants' complex and the deepest one where the potential binds them by over 34 kJ/mol, in one whole spin. That functional also gave the harmonic vibrations (by finite differences), the dipoles, the Mayer bond orders and the Hirshfeld charges, whose free atoms are spherical, spin-restricted Hartree–Fock ones.", "energies": "Single points on those structures in def2-TZVPD, with no counterpoise correction. ωB97M-V is the main method, and each molecule has the spin that is lowest in it. Open shells are unrestricted, and so is a singlet saddle, pair's complex or molecule with a partly filled d shell, where ωB97X-D3(BJ) finds that lower. Those states were tested for stability only in that functional, from which the others start. The d⁰ molecules of Cr, Ru and Os were tested too, unless a doubt says otherwise, but are taken as open shells only where all four functionals prefer that by 8 kJ/mol or more, since exact exchange favours it. Other singlet molecules are restricted and untested. r²SCAN has no exact exchange, and usually puts barriers too low. Spin–orbit coupling is left out, but for the levels of free O, OH and halogen atoms, which are from separate first-order PBE0 runs in our DFT code.", "CCSD(T)": "On restricted Hartree–Fock orbitals with a frozen core, in def2-TZVPP, plus MP2's change on going to def2-QZVPP. It isn't extrapolated to a complete basis. Transition metals' outer s and p shells, and the d shells of Ga to Br and In to I, are correlated in these valence bases with no counterpoise correction, which overbinds their saddles and complexes (by up to 26 kJ/mol, or 39%, in a few tests in MP2).", "thermal_terms": "Ideal gases at 1 bar, of rigid rotors with unscaled harmonic vibrations, each in one conformer. The entropy of modes under about 100 cm⁻¹ is damped by Grimme's formula. All the methods share these terms.", "rates": "Transition-state theory from the free reactants over each saddle, with Eckart's tunnelling. That is in series with their meeting, as hard spheres 5 Å across, and with the products' parting, by detailed balance with such a meeting (or for a single product, with its falling apart at kT/h). They're forward rates, in the limit of high pressure, with any complex in a steady state. An error of 10 kJ/mol changes one eightfold at 300 °C. The shared entropies' error can be tenfold too, and isn't in the spread."}, "known_errors": ["Against measurements on small molecules, ωB97M-V missed three of our five marks. Its reaction enthalpies are off by 7 kJ/mol on average (8%) in 27 cases with no transition metal, which passed, and by 20 (24%) in 14 with one, which missed. Its 16 rates of abstraction are off threefold on average, which passed. Its 12 other rates are off twentyfold, and their changes between like cases by 106%, which missed. The worst are its only two of transition metals: Ti(NMe2)4 with NH3 is ten million times too slow, for no known reason, and Fe(CO)4 with H2, which changes spin, 20,000 times too fast. Its 20 activation energies are off by 7 kJ/mol (42%), which missed. In that order CCSD(T), which lacks that Ti case, is off by 6%, 16%, elevenfold, eightfold and 21%. Four more cases have no calculated rate. Nearly all the rates are of silanes and germanes, and none is of Mo, W, Ru, Rh or Ir, nor of an exchange between centres, a silylation, an addition to an oxo or a transfer of O.", "In 47 random cases with a rate, most of them small, a separate search from other random starts gave one over ten times higher in 1 (2%), by 300,000 times, and over ten times lower in 2.", "DFT refines only the potential's lowest saddle for a stage, unless that fails. "], "molecules": {"SiBr4": {"spin": "singlet", "reacting_bonds": ["Si–Br 2.18 Å, order 1.26"], "charges_e": ["Si +0.25"], "dipole_D": 0.01, "symmetry_number": 12}, "TiCl4": {"spin": "singlet", "reacting_bonds": ["Ti–Cl 2.16 Å, order 1.20"], "dipole_D": 0.0, "symmetry_number": 12}, "SiBr3Cl": {"spin": "singlet", "reacting_bonds": ["Si–Cl 2.02 Å, order 1.26"], "charges_e": ["Si +0.28"], "dipole_D": 0.1, "symmetry_number": 3}, "TiBrCl3": {"spin": "singlet", "reacting_bonds": ["Ti–Br 2.30 Å, order 1.21"], "dipole_D": 0.17, "symmetry_number": 3}}, "reaction_enthalpy_at_298_K_kJ_mol": {"ωB97M-V": -5.2, "PW6B95-D3(BJ)": -6.2, "PBE0-D3(BJ)": -5.3, "r²SCAN-D4": -6.6, "CCSD(T)": -8.0, "range": "2.8 kJ/mol, of values near zero", "signs": "agree"}, "of_which_zero_point_kJ_mol": 0.3, "reaction_entropy_at_298_K_J_mol_K": 23.0, "ωB97M-V_reaction_free_energy_at_1_bar_kJ_mol": {"100 °C": -13.8, "200 °C": -16.1, "300 °C": -18.5, "400 °C": -20.8}, "paths": [{"whole_spin": "singlet", "tries": 192, "path": "The lowest found. A lower one may exist.", "stages": [{"saddle_between": "the reactants' complex and the products' complex, by descents in DFT", "imaginary_mode_cm-1": "54i", "enthalpy_over_the_free_reactants_at_298_K_kJ_mol": {"ωB97M-V": 121.0, "PW6B95-D3(BJ)": 106.7, "PBE0-D3(BJ)": 108.3, "r²SCAN-D4": 117.8, "range": "14.3 kJ/mol, 13% of their mean size", "signs": "agree"}, "of_which_zero_point_kJ_mol": 1.8, "entropy_at_298_K_J_mol_K": -167.8, "parting": ["Si–Br 2.46 Å, order 0.70", "Ti–Cl 2.45 Å, order 0.62"], "forming": ["Si–Cl 2.28 Å, order 0.72", "Ti–Br 2.53 Å, order 0.71"], "charge_on_the_first_reactants_atoms_e": 0.0, "structure_Å": "Br 0.00 0.00 0.00; Si -1.66 -1.26 0.67; Br -3.26 0.03 1.55; Br -1.01 -3.39 -0.36; Br -1.03 -2.19 2.61; Ti -1.75 -2.83 -2.72; Cl -3.56 -2.76 -3.92; Cl -1.04 -4.82 -3.24; Cl -2.89 -1.23 -1.25; Cl -0.30 -1.50 -3.54"}]}], "rates": {"°C": [100, 200, 300, 400], "log10_rate_constant_cm3_per_molecule_and_s": {"ωB97M-V": [-32.2, -28.5, -26.1, -24.4], "PW6B95-D3(BJ)": [-30.2, -26.9, -24.8, -23.3], "PBE0-D3(BJ)": [-30.4, -27.1, -24.9, -23.4], "r²SCAN-D4": [-31.8, -28.2, -25.8, -24.1], "range": [2.0, 1.6, 1.3, 1.1]}, "ωB97M-V_log10_chance_per_collision": [-22.5, -18.9, -16.5, -14.8], "ωB97M-V_limited_at_300_°C_by": "a saddle", "ωB97M-V_tunnelling_factor_at_the_highest_saddle": [1.0, 1.0, 1.0, 1.0]}, "run_times": ["search over shapes, conformers and spins, with the learned potential OrbMol-v2, 4 runs (5 atoms): 11 to 21 s each on 4 vCPUs (AMD EPYC, Intel Xeon).", "ωB97X-D3(BJ) relaxations and vibrations, and single points in four functionals, in PySCF, 4 runs (5 atoms): 186 to 312 s each on 8 vCPUs (AMD EPYC).", "search for a reaction's path, with the learned potential OrbMol-v2, 2 runs (10 atoms): 190 to 329 s each on 16 vCPUs (AMD EPYC).", "ωB97X-D3(BJ) saddle search and vibrations, and single points in four functionals, in PySCF (10 atoms): 18,884 s on 16 vCPUs (Intel Xeon).", "CCSD(T) in a triple-zeta basis, and MP2 in that and a quadruple-zeta one, in PySCF, 2 runs (5 atoms): 273 to 351 s each on 16 vCPUs (AMD EPYC).", "CCSD(T) in a triple-zeta basis, and MP2 in that and a quadruple-zeta one, in PySCF, 2 runs (5 atoms): 423 to 705 s each on 8 vCPUs (AMD EPYC)."]}